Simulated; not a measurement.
{"reaction": "Ru(PhEt) + CH4 → RuH(PhEt)(CH3)", "what": "Oxidative addition in the gas: the metal inserts into the C–H bond of CH4.", "abbreviations": {"PhEt": "ethylbenzene, C8H10"}, "about": "One reaction of two uncharged molecules in the gas. The first is a precursor for atomic layer or chemical vapour deposition, a fragment of one or the product of its earlier exchanges, and the other a co-reactant, etchant, by-product or radical that it may meet. Such reactions run where doses overlap, and are only analogues of those on a surface. The reaction was listed by rule, so the same pair may react faster in another way, and its molecules may never have been made. Each is taken as a monomer, though some, such as BH3 and many of Al's, dimerise. Formulas show which atoms are joined, and no multiple bonds.", "method": {"program": "PySCF 2.15.1, in Gaussian basis sets with density fitting. Elements beyond Kr have scalar-relativistic core potentials, and lighter ones no relativity.", "search": "The learned potential OrbMol-v2 searched each molecule's shapes, conformers and spins. It sought the path from random guesses with the bonds half made, and by drawing the free molecules together, and followed each saddle down on both sides. Isomers of one complex are taken to interconvert freely.", "structures": "The lowest few forms of each molecule and the lowest path's saddles were relaxed in ωB97X-D3(BJ), in def2-TZVP with def2-SVP on C and H. So were that path's intermediates, and the reactants' complex and the deepest one where the potential binds them by over 34 kJ/mol, in one whole spin. That functional also gave the harmonic vibrations (by finite differences), the dipoles, the Mayer bond orders and the Hirshfeld charges, whose free atoms are spherical, spin-restricted Hartree–Fock ones. A structure that is marked as repeated is ωB97X-V's instead, as are its vibrations.", "energies": "Single points on those structures in def2-TZVPD, with no counterpoise correction. ωB97M-V is the main method, and each molecule has the spin that is lowest in it. Open shells are unrestricted, and so is a singlet saddle, pair's complex or molecule with a partly filled d shell, where ωB97X-D3(BJ) finds that lower. Those states were tested for stability only in that functional, from which the others start. The d⁰ molecules of Cr, Ru and Os were tested too, unless a doubt says otherwise, but are taken as open shells only where all four functionals prefer that by 8 kJ/mol or more, since exact exchange favours it. Other singlet molecules are restricted and untested. r²SCAN has no exact exchange, and usually puts barriers too low. Spin–orbit coupling is left out, but for the levels of free O, OH and halogen atoms, which are from separate first-order PBE0 runs in our DFT code.", "thermal_terms": "Ideal gases at 1 bar, of rigid rotors with unscaled harmonic vibrations, each in one conformer. The entropy of modes under about 100 cm⁻¹ is damped by Grimme's formula. All the methods share these terms."}, "known_errors": ["Against measurements on small molecules, ωB97M-V missed three of our five marks. Its reaction enthalpies are off by 7 kJ/mol on average (8%) in 27 cases with no transition metal, which passed, and by 20 (24%) in 14 with one, which missed. Its 16 rates of abstraction are off threefold on average, which passed. Its 12 other rates are off twentyfold, and their changes between like cases by 106%, which missed. The worst are its only two of transition metals: Ti(NMe2)4 with NH3 is ten million times too slow, for no known reason, and Fe(CO)4 with H2, which changes spin, 20,000 times too fast. Its 20 activation energies are off by 7 kJ/mol (42%), which missed. In that order CCSD(T), which lacks that Ti case, is off by 6%, 16%, elevenfold, eightfold and 21%. Four more cases have no calculated rate. Nearly all the rates are of silanes and germanes, and none is of Mo, W, Ru, Rh or Ir, nor of an exchange between centres, a silylation, an addition to an oxo or a transfer of O.", "In 47 random cases with a rate, most of them small, a separate search from other random starts gave one over ten times higher in 1 (2%), by 300,000 times, and over ten times lower in 2.", "DFT refines only the potential's lowest saddle for a stage, unless that fails. "], "molecules": {"Ru(PhEt)": {"repeated": "So it was repeated in ωB97X-V, which gave any structure and vibrations here. ", "spin": "triplet", "other_spins_over_it_kJ_mol": {"singlet, as one determinant that mixes spins (⟨S²⟩ is 1.01 in ωB97M-V), so the pure spin's gap can be twice this": {"ωB97M-V": 33.5, "PW6B95-D3(BJ)": 30.1, "PBE0-D3(BJ)": 32.8, "r²SCAN-D4": 36.8}}, "charges_e": ["Ru +0.20"], "dipole_D": 0.59, "symmetry_number": 1}, "CH4": {"spin": "singlet", "reacting_bonds": ["C–H 1.10 Å, order 1.00"], "dipole_D": 0.0, "symmetry_number": 12}, "RuH(PhEt)(CH3)": {"spin": "singlet", "reacting_bonds": ["Ru–C 2.05 Å, order 0.98", "Ru–H 1.60 Å, order 0.90"], "charges_e": ["Ru +0.32"], "dipole_D": 3.03, "symmetry_number": 1}}, "the_parted_bond_in_the_product": "C–H 2.37 Å, order 0.05", "reaction_enthalpy_at_298_K_kJ_mol": {"ωB97M-V": -75.2, "PW6B95-D3(BJ)": -71.3, "PBE0-D3(BJ)": -77.3, "r²SCAN-D4": -102.9, "range": "31.6 kJ/mol, 39% of their mean size", "signs": "agree"}, "of_which_zero_point_kJ_mol": 3.1, "reaction_entropy_at_298_K_J_mol_K": -152.3, "ωB97M-V_reaction_free_energy_at_1_bar_kJ_mol": {"100 °C": -18.2, "200 °C": -2.8, "300 °C": 12.4, "400 °C": 27.3}, "paths": [{"whole_spin": "singlet", "tries": 408, "path": "The lowest found, which DFT didn't confirm whole, so it has no rate. A lower one may exist.", "stages": [{"repeated": "So it was repeated in ωB97X-V, which gave any structure and vibrations here.", "no_saddle_in_DFT": "The potential has one between the reactants' complex and an intermediate with both the old and the new bonds. DFT converged one from it, but its descents didn't reach those minima.", "electronic_energy_of_the_potentials_saddle_over_the_free_reactants_kJ_mol": {"ωB97M-V": 92.2, "PW6B95-D3(BJ)": 85.4, "PBE0-D3(BJ)": 95.4, "r²SCAN-D4": 90.5, "range": "10.0 kJ/mol, 11% of their mean size", "signs": "agree"}}, {"no_saddle_in_DFT": "The potential has one between an intermediate with both the old and the new bonds and the product. DFT converged one from it, but its descents didn't reach those minima.", "electronic_energy_of_the_potentials_saddle_over_the_free_reactants_kJ_mol": {"ωB97M-V": 25.5, "PW6B95-D3(BJ)": 24.7, "PBE0-D3(BJ)": 18.4, "r²SCAN-D4": 6.4, "range": "19.1 kJ/mol, 102% of their mean size", "signs": "agree"}}]}, {"whole_spin": "triplet", "tries": 240, "path": "None was found, which doesn't show that the reaction is slow."}], "run_times": ["search over shapes, conformers and spins, with the learned potential OrbMol-v2, 3 runs (5 to 24 atoms): 9 to 183 s each on 4 vCPUs (AMD EPYC, Intel Xeon).", "ωB97X-D3(BJ) relaxations and vibrations, and single points in four functionals, in PySCF, 2 runs (19 to 24 atoms): 3,210 to 3,535 s each on 16 vCPUs (AMD EPYC, Intel Xeon).", "ωB97X-D3(BJ) relaxations and vibrations, and single points in four functionals, in PySCF (5 atoms): 15 s on 4 vCPUs (AMD EPYC).", "search for a reaction's path, with the learned potential OrbMol-v2, 4 runs (24 atoms): 1,072 to 2,566 s each on 16 vCPUs (AMD EPYC).", "ωB97X-D3(BJ) saddle search and vibrations, and single points in four functionals, in PySCF, 2 runs (24 atoms): 10,713 to 25,801 s each on 8 vCPUs (AMD EPYC, Intel Xeon).", "ωB97X-V saddle search and vibrations, and single points in four functionals, in PySCF (24 atoms): 23,368 s on 32 vCPUs (AMD EPYC).", "ωB97X-V relaxations and vibrations, and single points in four functionals, in PySCF (19 atoms): 1,352 s on 32 vCPUs (AMD EPYC)."]}